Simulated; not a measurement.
{"series": "The (001) films of NbAs (TaAs type) whose faces are the two unlike sides of one cut, with the upper ending in Nb", "what_changes": "the thickness", "about": "These values are gathered from the members' own records, and the series may have further members that aren't given here. A pair of members is compared in the methods that have both. The methods disagree on it if two put it in opposite orders, each by more than any stated margin, and it's otherwise too close to tell if one is within that margin. Signs are counted likewise. A percentage is null where the mean size is within the margin. Agreement between methods doesn't show that they're right.", "quantities": [{"quantity": "the ballistic conductance per area along [010], in 1/(fΩ m²)", "methods_and_checks": ["Plane-wave DFT in VASP, for perfect, free-standing cuts through the crystal, relaxed in r²SCAN in their shortest repeat, and scaled to each other method's lattice. Sizes are nominal. The ballistic conductance counts the open channels at 300 K, and isn't a resistivity. It hasn't been checked against measurements."], "members": [{"member": "0.59 nm, of Nb2As2", "note": "It has moments in r²SCAN, unlike the bulk in these runs. r²SCAN tends to overestimate a metal's moments, so they may be too large or spurious.", "r²SCAN": 0.353, "PBEsol": 0.624, "RPBE": 0.464}, {"member": "1.18 nm, of Nb4As4", "note": "It has moments in r²SCAN, unlike the bulk in these runs. r²SCAN tends to overestimate a metal's moments, so they may be too large or spurious.", "r²SCAN": 0.25, "PBEsol": 0.366, "RPBE": 0.277}, {"member": "1.77 nm, of Nb6As6", "note": "It has moments in r²SCAN, unlike the bulk in these runs. r²SCAN tends to overestimate a metal's moments, so they may be too large or spurious.", "r²SCAN": 0.229, "PBEsol": 0.329, "RPBE": 0.27}, {"member": "2.36 nm, of Nb8As8", "note": "It has moments in r²SCAN, unlike the bulk in these runs. r²SCAN tends to overestimate a metal's moments, so they may be too large or spurious.", "r²SCAN": 0.184, "PBEsol": 0.264, "RPBE": 0.219}, {"member": "2.95 nm, of Nb10As10", "note": "It has moments in r²SCAN, unlike the bulk in these runs. r²SCAN tends to overestimate a metal's moments, so they may be too large or spurious.", "r²SCAN": 0.169, "PBEsol": 0.236, "RPBE": 0.199}, {"member": "4.12 nm, of Nb14As14", "note": "It has moments in r²SCAN, unlike the bulk in these runs. r²SCAN tends to overestimate a metal's moments, so they may be too large or spurious. In r²SCAN the conductance changes by over half within 0.1 eV of the chemical potential, so a small error in the levels would move it much.", "r²SCAN": 0.133, "PBEsol": 0.189, "RPBE": 0.159}, {"member": "5.30 nm, of Nb18As18", "note": "It has moments in r²SCAN, unlike the bulk in these runs. r²SCAN tends to overestimate a metal's moments, so they may be too large or spurious. In RPBE the conductance changes by over half within 0.1 eV of the chemical potential, so a small error in the levels would move it much.", "PBEsol": 0.161, "RPBE": 0.136}], "agreement": {"margin": 0.001, "all methods": {"on_each_member's_sign": {"agree": 7, "disagree": 0}, "on_each_pair's_order": {"agree": 21, "disagree": 0}}, "RPBE against PBEsol": {"on_each_member's_sign": {"agree": 7, "disagree": 0}, "on_each_pair's_order": {"agree": 21, "disagree": 0}, "mean_difference": -0.0636, "mean_absolute_difference_as_percent_of_the_mean_size": 20.5, "mean_absolute_difference_in_changes_between_members_as_percent_of_their_mean_size": 29.7}, "r²SCAN against PBEsol": {"on_each_member's_sign": {"agree": 6, "disagree": 0}, "on_each_pair's_order": {"agree": 15, "disagree": 0}, "mean_difference": -0.115, "mean_absolute_difference_as_percent_of_the_mean_size": 34.4, "mean_absolute_difference_in_changes_between_members_as_percent_of_their_mean_size": 47.2}}}, {"quantity": "the ballistic conductance per area along [100], in 1/(fΩ m²)", "methods_and_checks": ["Plane-wave DFT in VASP, for perfect, free-standing cuts through the crystal, relaxed in r²SCAN in their shortest repeat, and scaled to each other method's lattice. Sizes are nominal. The ballistic conductance counts the open channels at 300 K, and isn't a resistivity. It hasn't been checked against measurements."], "members": [{"member": "0.59 nm, of Nb2As2", "note": "It has moments in r²SCAN, unlike the bulk in these runs. r²SCAN tends to overestimate a metal's moments, so they may be too large or spurious.", "r²SCAN": 0.302, "PBEsol": 0.521, "RPBE": 0.358}, {"member": "1.18 nm, of Nb4As4", "note": "It has moments in r²SCAN, unlike the bulk in these runs. r²SCAN tends to overestimate a metal's moments, so they may be too large or spurious.", "r²SCAN": 0.287, "PBEsol": 0.409, "RPBE": 0.311}, {"member": "1.77 nm, of Nb6As6", "note": "It has moments in r²SCAN, unlike the bulk in these runs. r²SCAN tends to overestimate a metal's moments, so they may be too large or spurious.", "r²SCAN": 0.224, "PBEsol": 0.338, "RPBE": 0.258}, {"member": "2.36 nm, of Nb8As8", "note": "It has moments in r²SCAN, unlike the bulk in these runs. r²SCAN tends to overestimate a metal's moments, so they may be too large or spurious.", "r²SCAN": 0.197, "PBEsol": 0.272, "RPBE": 0.222}, {"member": "2.95 nm, of Nb10As10", "note": "It has moments in r²SCAN, unlike the bulk in these runs. r²SCAN tends to overestimate a metal's moments, so they may be too large or spurious.", "r²SCAN": 0.165, "PBEsol": 0.239, "RPBE": 0.188}, {"member": "4.12 nm, of Nb14As14", "note": "It has moments in r²SCAN, unlike the bulk in these runs. r²SCAN tends to overestimate a metal's moments, so they may be too large or spurious. In r²SCAN the conductance changes by over half within 0.1 eV of the chemical potential, so a small error in the levels would move it much.", "r²SCAN": 0.133, "PBEsol": 0.193, "RPBE": 0.154}, {"member": "5.30 nm, of Nb18As18", "note": "It has moments in r²SCAN, unlike the bulk in these runs. r²SCAN tends to overestimate a metal's moments, so they may be too large or spurious. In RPBE the conductance changes by over half within 0.1 eV of the chemical potential, so a small error in the levels would move it much.", "PBEsol": 0.165, "RPBE": 0.133}], "agreement": {"margin": 0.001, "all methods": {"on_each_member's_sign": {"agree": 7, "disagree": 0}, "on_each_pair's_order": {"agree": 21, "disagree": 0}}, "RPBE against PBEsol": {"on_each_member's_sign": {"agree": 7, "disagree": 0}, "on_each_pair's_order": {"agree": 21, "disagree": 0}, "mean_difference": -0.0733, "mean_absolute_difference_as_percent_of_the_mean_size": 24.0, "mean_absolute_difference_in_changes_between_members_as_percent_of_their_mean_size": 33.8}, "r²SCAN against PBEsol": {"on_each_member's_sign": {"agree": 6, "disagree": 0}, "on_each_pair's_order": {"agree": 15, "disagree": 0}, "mean_difference": -0.111, "mean_absolute_difference_as_percent_of_the_mean_size": 33.7, "mean_absolute_difference_in_changes_between_members_as_percent_of_their_mean_size": 44.1}}}, {"quantity": "the excess energy over the bulk and any surplus element, for the nominal surface, as a mean of both faces, in J/m²", "methods_and_checks": ["Plane-wave DFT in VASP, for perfect, free-standing cuts through the crystal, relaxed in r²SCAN in their shortest repeat, and scaled to each other method's lattice. Sizes are nominal. The ballistic conductance counts the open channels at 300 K, and isn't a resistivity. It hasn't been checked against measurements."], "members": [{"member": "0.59 nm, of Nb2As2", "note": "It has moments in r²SCAN, unlike the bulk in these runs. r²SCAN tends to overestimate a metal's moments, so they may be too large or spurious.", "r²SCAN": 1.98, "PBEsol": 2.21, "RPBE": 1.73}, {"member": "1.18 nm, of Nb4As4", "note": "It has moments in r²SCAN, unlike the bulk in these runs. r²SCAN tends to overestimate a metal's moments, so they may be too large or spurious.", "r²SCAN": 1.96, "PBEsol": 2.19, "RPBE": 1.71}, {"member": "1.77 nm, of Nb6As6", "note": "It has moments in r²SCAN, unlike the bulk in these runs. r²SCAN tends to overestimate a metal's moments, so they may be too large or spurious.", "r²SCAN": 1.97, "PBEsol": 2.19, "RPBE": 1.72}, {"member": "2.36 nm, of Nb8As8", "note": "It has moments in r²SCAN, unlike the bulk in these runs. r²SCAN tends to overestimate a metal's moments, so they may be too large or spurious.", "r²SCAN": 1.97, "PBEsol": 2.19, "RPBE": 1.71}, {"member": "2.95 nm, of Nb10As10", "note": "It has moments in r²SCAN, unlike the bulk in these runs. r²SCAN tends to overestimate a metal's moments, so they may be too large or spurious.", "r²SCAN": 1.97, "PBEsol": 2.19, "RPBE": 1.71}, {"member": "4.12 nm, of Nb14As14", "note": "It has moments in r²SCAN, unlike the bulk in these runs. r²SCAN tends to overestimate a metal's moments, so they may be too large or spurious. In r²SCAN the conductance changes by over half within 0.1 eV of the chemical potential, so a small error in the levels would move it much.", "r²SCAN": 1.97, "PBEsol": 2.19, "RPBE": 1.71}, {"member": "5.30 nm, of Nb18As18", "note": "It has moments in r²SCAN, unlike the bulk in these runs. r²SCAN tends to overestimate a metal's moments, so they may be too large or spurious. In RPBE the conductance changes by over half within 0.1 eV of the chemical potential, so a small error in the levels would move it much.", "PBEsol": 2.19, "RPBE": 1.71}], "agreement": {"margin": 0.03, "all methods": {"on_each_member's_sign": {"agree": 7, "disagree": 0}, "on_each_pair's_order": {"agree": 0, "disagree": 0, "too_close_to_tell": 21}}, "RPBE against PBEsol": {"on_each_member's_sign": {"agree": 7, "disagree": 0}, "on_each_pair's_order": {"agree": 0, "disagree": 0, "too_close_to_tell": 21}, "mean_difference": -0.479, "mean_absolute_difference_as_percent_of_the_mean_size": 21.8, "mean_absolute_difference_in_changes_between_members_as_percent_of_their_mean_size": null}, "r²SCAN against PBEsol": {"on_each_member's_sign": {"agree": 6, "disagree": 0}, "on_each_pair's_order": {"agree": 0, "disagree": 0, "too_close_to_tell": 15}, "mean_difference": -0.223, "mean_absolute_difference_as_percent_of_the_mean_size": 10.2, "mean_absolute_difference_in_changes_between_members_as_percent_of_their_mean_size": null}}}]}